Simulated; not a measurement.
{"property": "how strain changes a point defect's energies", "host": "zinc-blende GaP", "formula": "GaP", "defect": "Si on a site of Ga paired with a vacancy of Ga", "symbol": "Si_Ga–v_Ga", "method": "Plane-wave PAW DFT, in a supercell of 256 sites with one k-point away from Γ, Gaussian smearing of 0.01 eV and no symmetry, at 0 K and without vibrations, dispersion or spin–orbit coupling. Each charge starts from its own lowest site, structure and spin, which a search of many sites, rebonded shapes and random moves had found in r²SCAN and HSE06, without strain and with an older build. Other low shapes or spins were tried again here, and any that came lower was taken. HSE06 relaxed the atoms to 0.005 eV/Å without strain, and to 0.01 at each strain of the series. DD-r²SCAN and r²SCAN each moved the atoms again, without strain. Each method has its own lattice and elastic constants, and its cutoff's middle is 390 eV in HSE06, 450 eV in DD-r²SCAN and 450 eV in r²SCAN. DD-r²SCAN is a dielectric-dependent global hybrid on r²SCAN, whose 10.7% of exact exchange is the inverse of r²SCAN's optical permittivity. G₀W₀ gives only the slope of the host's gap, on r²SCAN's orbitals and lattice and among 6×6×6 k-points. Each relaxed cell was searched for lower electronic states, with an open shell's net spin held. A strained one starts from the unstrained structure and magnetic order, so another form may come lower under strain. Dipoles come from the stress less the perfect supercell's, averaged over the defect's own symmetry. Charged formation energies have Kumagai and Oba's correction, with r²SCAN's static permittivity and its slope in the strain. Their dipoles take the band edge's own slope, in place of the program's estimated offset.", "known_error": "Against measurements, and as a share of their mean size, HSE06 missed the volumes of 12 dopants in Si, Ge, GaAs and diamond by 20% on average, the pressure shifts of 16 levels in Si, Ge, GaAs and InP by 19%, and the traceless dipoles of 6 defects in Si and diamond by 26%, with every clear sign right. Most of those levels' shifts are largely the band's own. No other host was checked, and so no oxide or nitride.", "definitions": "Strain and stress are positive in tension. The conventional cell's a lies along x and its b in the plane of x and y, and tensors are listed as xx, yy, zz, yz, xz and xy. The elastic dipole is minus the formation energy's slope in the strain, with the atoms' chemical potentials fixed. The relaxation volume is that energy's slope in the pressure, where 1 Å³ is 6.24 meV/GPa. It's the crystal's change of volume at a fixed number of sites. An atom's listed neighbours are only its nearest, and may leave out bonds that are over about a tenth longer. So these volumes and the series leave out the new site that a vacancy's atom may take elsewhere, which its formation volume and enthalpy would include. A charged defect's values depend on where its electrons go, and have the Fermi level tied to the valence band's top unless they name the conduction band. Where a strain splits either edge, dipoles and slopes take its mean, while the series takes the highest valence state and the lowest conduction one. Under biaxial strain the crystal is a film on the named plane with a free face, and under uniaxial stress a bar along the named direction with free sides, both by linear elasticity. Slopes are for the printed orientation under each equivalent plane or direction. The series takes at each sign the one that lowers the energy most, as if the defect could turn. Each charge is oriented and turned by itself, so the difference of two charges' printed slopes needn't be a level's.", "notes": ["At the charge 0: Another spin lay close in the search, so the spin is uncertain.", "By the search it can also take the charge +1, at which it wasn't strained.", "At a biaxial strain of -2% in HSE06, the charge -1 may have changed its form, as an atom moved 0.31 Å and its spin moved."], "host_crystal": {"space_group": "F-43m", "a_b_c_Å": {"HSE06": [5.465, 5.465, 5.465], "DD-r²SCAN": [5.444, 5.444, 5.444], "r²SCAN": [5.452, 5.452, 5.452]}, "volume_per_atom_Å3": {"HSE06": 20.4, "DD-r²SCAN": 20.17, "r²SCAN": 20.26}, "bulk_modulus_GPa": {"HSE06": 88, "DD-r²SCAN": 91, "r²SCAN": 88}, "elastic_constants_in_HSE06_GPa": {"C11": 142, "C12": 61, "C44": 72}, "band_gap_eV": {"HSE06": 2.27, "DD-r²SCAN": 2.35, "r²SCAN": 1.85}, "gap_under_pressure_meV_per_GPa": {"HSE06": -20.1, "DD-r²SCAN": -17.8, "r²SCAN": -19.1, "G₀W₀": -13.3}, "dipole_to_add_per_unit_charge_for_the_conduction_band_in_HSE06_eV": [-1.8, -1.8, -1.8, 0.0, 0.0, 0.0]}, "states": [{"charge": 0, "net_spin_μB": 2, "structure_in_HSE06": {"point_group_within_0.04_Å": "m", "in_words": "One Si has 4 P at 2.23 to 2.30 Å, and lies on a site of Ga, which in the perfect crystal has 4 neighbours at a mean 2.37 Å. A site of Ga, which in the perfect crystal has 4 neighbours at a mean 2.37 Å, is empty, with 4 P at 2.14 to 2.37 Å from its middle. The largest moments, in μB, are 0.55 on P, 0.55 on P and 0.18 on P.", "nearest_atoms_Å": ["Si -1.36 -1.36 -0.04", "P 2.62 2.62 -1.15", "P 0.01 0.01 -1.13", "P -2.72 -2.72 -1.28", "P -0.07 -2.69 1.33", "P -2.69 -0.07 1.33", "P 2.76 0.01 1.40", "P 0.01 2.76 1.40"]}, "Bader_charges_and_volumes_in_HSE06": "Si +2.03 e and 9.5 Å³; the perfect host's Ga +0.97 e and 14.6 Å³; the perfect host's P -0.97 e and 26.2 Å³", "elastic_dipole_eV": {"HSE06": [-5.9, -5.9, -9.2, 1.0, 1.0, 3.0], "DD-r²SCAN": [-5.8, -5.8, -9.1, 1.1, 1.1, 3.1], "r²SCAN": [-6.4, -6.4, -9.1, 1.6, 1.6, 3.2]}, "relaxation_volume_Å3": {"HSE06": -12.7, "DD-r²SCAN": -12.1, "r²SCAN": -13.3}, "slopes_of_the_formation_energy": {"meV_per_%_of_biaxial_strain": {"(0 0 1)": {"HSE06": 39, "DD-r²SCAN": 38, "r²SCAN": 50}, "(0 1 0), (1 0 0)": {"HSE06": 100, "DD-r²SCAN": 99, "r²SCAN": 101}}, "meV_per_%_of_strain_under_uniaxial_stress": {"[1 1 0]": {"HSE06": -11, "DD-r²SCAN": -13, "r²SCAN": -8}, "[1 -1 0]": {"HSE06": 49, "DD-r²SCAN": 50, "r²SCAN": 57}, "[1 0 -1], [0 1 -1]": {"HSE06": 60, "DD-r²SCAN": 60, "r²SCAN": 66}, "[0 1 1], [1 0 1]": {"HSE06": 38, "DD-r²SCAN": 37, "r²SCAN": 33}}}}, {"charge": -1, "net_spin_μB": 1, "structure_in_HSE06": {"point_group_within_0.04_Å": "1", "in_words": "One Si has 4 P at 2.23 to 2.31 Å, and lies on a site of Ga, which in the perfect crystal has 4 neighbours at a mean 2.37 Å. A site of Ga, which in the perfect crystal has 4 neighbours at a mean 2.37 Å, is empty, with 4 P at 2.14 to 2.38 Å from its middle. The largest moments, in μB, are 0.57 on P.", "nearest_atoms_Å": ["Si -1.35 -0.04 -1.36", "P 2.58 1.30 0.15", "P 2.56 -1.18 2.63", "P -0.01 -1.14 0.03", "P -2.72 -1.28 -2.72", "P -2.69 1.33 -0.07", "P -0.06 1.35 -2.67", "P -0.01 1.41 2.76"]}, "Bader_charges_and_volumes_in_HSE06": "Si +2.02 e and 9.6 Å³", "elastic_dipole_eV": {"HSE06": [-8.4, -9.1, -7.6, -1.7, 2.5, 2.2], "DD-r²SCAN": [-8.2, -8.8, -7.4, -1.8, 2.6, 2.3], "r²SCAN": [-8.8, -9.2, -7.3, -1.6, 2.5, 2.6]}, "relaxation_volume_Å3": {"HSE06": -15.3, "DD-r²SCAN": -14.3, "r²SCAN": -15.4}, "relaxation_volume_with_the_Fermi_level_at_the_conduction_band_Å3": {"HSE06": -12.1, "DD-r²SCAN": -11.5, "r²SCAN": -12.3}, "slopes_of_the_formation_energy": {"meV_per_%_of_biaxial_strain": {"(0 0 1)": {"HSE06": 110, "DD-r²SCAN": 107, "r²SCAN": 117}, "(0 1 0)": {"HSE06": 82, "DD-r²SCAN": 80, "r²SCAN": 83}, "(1 0 0)": {"HSE06": 95, "DD-r²SCAN": 92, "r²SCAN": 90}}, "meV_per_%_of_strain_under_uniaxial_stress": {"[1 1 0]": {"HSE06": 32, "DD-r²SCAN": 29, "r²SCAN": 31}, "[1 -1 0]": {"HSE06": 76, "DD-r²SCAN": 75, "r²SCAN": 84}, "[1 0 -1]": {"HSE06": 66, "DD-r²SCAN": 66, "r²SCAN": 67}, "[0 1 1]": {"HSE06": 64, "DD-r²SCAN": 63, "r²SCAN": 61}, "[0 1 -1]": {"HSE06": 29, "DD-r²SCAN": 27, "r²SCAN": 28}, "[1 0 1]": {"HSE06": 14, "DD-r²SCAN": 13, "r²SCAN": 15}}}}, {"charge": -2, "net_spin_μB": 0, "structure_in_HSE06": {"point_group_within_0.04_Å": "m", "in_words": "One Si has 4 P at 2.23 to 2.31 Å, and lies on a site of Ga, which in the perfect crystal has 4 neighbours at a mean 2.37 Å. A site of Ga, which in the perfect crystal has 4 neighbours at a mean 2.37 Å, is empty, with 4 P at 2.14 to 2.24 Å from its middle.", "nearest_atoms_Å": ["Si 1.35 -0.04 1.35", "P -2.60 1.26 -0.12", "P -0.12 1.26 -2.60", "P -2.59 -1.21 -2.59", "P -0.01 -1.15 -0.01", "P 2.72 -1.28 2.72", "P 2.67 1.34 0.06", "P 0.06 1.34 2.67"]}, "Bader_charges_and_volumes_in_HSE06": "Si +2.00 e and 9.6 Å³", "elastic_dipole_eV": {"HSE06": [-9.0, -10.3, -9.0, 0.1, 0.6, 0.1], "DD-r²SCAN": [-8.6, -9.8, -8.6, 0.1, 0.6, 0.1], "r²SCAN": [-8.6, -9.8, -8.6, 0.1, 0.6, 0.1]}, "relaxation_volume_Å3": {"HSE06": -17.2, "DD-r²SCAN": -15.9, "r²SCAN": -16.4}, "relaxation_volume_with_the_Fermi_level_at_the_conduction_band_Å3": {"HSE06": -10.7, "DD-r²SCAN": -10.1, "r²SCAN": -10.3}, "slopes_of_the_formation_energy": {"meV_per_%_of_biaxial_strain": {"(0 0 1), (1 0 0)": {"HSE06": 115, "DD-r²SCAN": 111, "r²SCAN": 111}, "(0 1 0)": {"HSE06": 92, "DD-r²SCAN": 87, "r²SCAN": 88}}, "meV_per_%_of_strain_under_uniaxial_stress": {"[1 1 0], [0 1 1]": {"HSE06": 56, "DD-r²SCAN": 54, "r²SCAN": 54}, "[1 -1 0], [0 1 -1]": {"HSE06": 57, "DD-r²SCAN": 55, "r²SCAN": 55}, "[1 0 -1]": {"HSE06": 51, "DD-r²SCAN": 48, "r²SCAN": 49}, "[1 0 1]": {"HSE06": 38, "DD-r²SCAN": 37, "r²SCAN": 38}}}}], "levels": [{"transition": "(0/-1)", "above_the_valence_band_eV": {"HSE06": 0.59, "DD-r²SCAN": 0.63, "r²SCAN": 0.4}, "growth_of_its_distance_from_the_valence_band_meV_per_GPa": {"HSE06": -16, "DD-r²SCAN": -14, "r²SCAN": -13}, "growth_of_its_distance_from_the_conduction_band_meV_per_GPa": {"HSE06": -4, "DD-r²SCAN": -4, "r²SCAN": -6}}, {"transition": "(-1/-2)", "above_the_valence_band_eV": {"HSE06": 0.87, "DD-r²SCAN": 0.93, "r²SCAN": 0.66}, "growth_of_its_distance_from_the_valence_band_meV_per_GPa": {"HSE06": -12, "DD-r²SCAN": -9, "r²SCAN": -6}, "growth_of_its_distance_from_the_conduction_band_meV_per_GPa": {"HSE06": -8, "DD-r²SCAN": -8, "r²SCAN": -13}}], "agreement_of_the_methods": "Each of the defect's volumes and slopes has 3 methods. Of the 30 that aren't close to zero, they agree on every sign, and their range is a median 7% of the largest size. They agree on the order of the charges' volumes.", "series_in_HSE06": {"hydrostatic_pressure": {"volume_change_%": [-1.5, 0.0, 1.5], "pressure_GPa": [1.36, 0.0, -1.27], "band_gap_eV": [2.246, 2.271, 2.295], "charge_0": {"change_in_formation_energy_meV": [-118, 0, 92], "mean_distance_from_Si_to_its_4_nearest_P_Å": [2.27, 2.279, 2.289], "mean_distance_from_an_empty_site_of_Ga_to_its_neighbours_Å": [2.228, 2.281, 2.332]}, "charge_-1": {"change_in_formation_energy_meV": [-137, 0, 114], "mean_distance_from_Si_to_its_4_nearest_P_Å": [2.273, 2.282, 2.291], "mean_distance_from_an_empty_site_of_Ga_to_its_neighbours_Å": [2.182, 2.225, 2.269]}, "charge_-2": {"change_in_formation_energy_meV": [-152, 0, 130], "mean_distance_from_Si_to_its_4_nearest_P_Å": [2.275, 2.284, 2.293], "mean_distance_from_an_empty_site_of_Ga_to_its_neighbours_Å": [2.13, 2.165, 2.201]}, "(0/-1)_above_the_valence_band_eV": [0.567, 0.587, 0.608], "(-1/-2)_above_the_valence_band_eV": [0.858, 0.873, 0.889]}, "biaxial_strain_on_(0 0 1)_unless_another_is_named": {"strain_%": [-2.0, -1.0, 0.0, 1.0, 2.0], "stress_GPa": [-3.21, -1.55, 0.0, 1.46, 2.82], "volume_change_per_unit_strain": 1.14, "band_gap_eV": [2.046, 2.16, 2.271, 2.114, 1.959], "rise_of_the_valence_top_beyond_its_mean_slope_meV": [81, 38, 0, 71, 139], "what_spin–orbit_coupling_would_add_to_that_rise_meV": [0, 0, 0, -18, -24], "charge_0": {"plane": ["(0 1 0)", "(0 1 0)", null, "(0 0 1)", "(0 0 1)"], "change_in_formation_energy_meV": [-308, -125, 0, 27, 31], "mean_distance_from_Si_to_its_4_nearest_P_Å": [2.264, 2.271, 2.279, 2.285, 2.291], "mean_distance_from_an_empty_site_of_Ga_to_its_neighbours_Å": [2.191, 2.236, 2.281, 2.321, 2.36]}, "charge_-1": {"plane": ["(0 0 1)", "(0 0 1)", null, "(0 1 0)", "(0 1 0)"], "change_in_formation_energy_meV": [-414, -171, 0, -5, -34], "mean_distance_from_Si_to_its_4_nearest_P_Å": [2.265, 2.273, 2.282, 2.287, 2.293], "mean_distance_from_an_empty_site_of_Ga_to_its_neighbours_Å": [2.136, 2.18, 2.225, 2.26, 2.292]}, "charge_-2": {"plane": ["(0 0 1)", "(0 0 1)", null, "(0 1 0)", "(0 1 0)"], "change_in_formation_energy_meV": [-437, -203, 0, -62, -139], "mean_distance_from_Si_to_its_4_nearest_P_Å": [2.268, 2.276, 2.284, 2.289, 2.295], "mean_distance_from_an_empty_site_of_Ga_to_its_neighbours_Å": [2.116, 2.141, 2.165, 2.196, 2.227]}, "(0/-1)_above_the_valence_band_eV": [0.481, 0.541, 0.587, 0.555, 0.521], "(-1/-2)_above_the_valence_band_eV": [0.849, 0.84, 0.873, 0.816, 0.768]}, "uniaxial_stress_along_[1 1 0]_unless_another_is_named": {"strain_%": [-1.0, 0.0, 1.0], "stress_GPa": [-1.5, 0.0, 1.44], "volume_change_per_unit_strain": 0.56, "band_gap_eV": [2.175, 2.271, 2.183], "rise_of_the_valence_top_beyond_its_mean_slope_meV": [60, 0, 34], "what_spin–orbit_coupling_would_add_to_that_rise_meV": [-17, 0, -6], "charge_0": {"direction": ["[1 0 -1]", null, "[1 1 0]"], "change_in_formation_energy_meV": [-74, 0, -15], "mean_distance_from_Si_to_its_4_nearest_P_Å": [2.275, 2.279, 2.281], "mean_distance_from_an_empty_site_of_Ga_to_its_neighbours_Å": [2.251, 2.281, 2.297]}, "charge_-1": {"direction": ["[1 -1 0]", null, "[1 0 1]"], "change_in_formation_energy_meV": [-150, 0, -24], "mean_distance_from_Si_to_its_4_nearest_P_Å": [2.278, 2.282, 2.284], "mean_distance_from_an_empty_site_of_Ga_to_its_neighbours_Å": [2.197, 2.225, 2.241]}, "charge_-2": {"direction": ["[1 -1 0]", null, "[1 0 1]"], "change_in_formation_energy_meV": [-182, 0, -35], "mean_distance_from_Si_to_its_4_nearest_P_Å": [2.28, 2.284, 2.285], "mean_distance_from_an_empty_site_of_Ga_to_its_neighbours_Å": [2.154, 2.165, 2.181]}, "(0/-1)_above_the_valence_band_eV": [0.51, 0.587, 0.577], "(-1/-2)_above_the_valence_band_eV": [0.841, 0.873, 0.861]}}, "run_times": ["r²SCAN relaxation and search for lower states of the perfect supercell, in the DFT code (256 atoms): 176 s on 32 vCPUs (AMD EPYC).", "r²SCAN relaxation, in the DFT code, 3 runs (255 atoms): 422 to 808 s each on 16 vCPUs (AMD EPYC 9755).", "HSE06 relaxation and search for lower states of the perfect supercell, in the DFT code (256 atoms): 56 s on one H200.", "HSE06 relaxation, in the DFT code, 2 runs (255 atoms): 28 to 32 s each on one H100.", "HSE06 relaxation and search for lower states, in the DFT code, 4 runs (255 atoms): 65 to 96 s each on one H100.", "HSE06 relaxations and searches for lower states under strain of the perfect supercell, in the DFT code, 6 runs (256 atoms): 92 to 179 s each on one H200.", "HSE06 relaxations and searches for lower states under strain of the perfect supercell, in the DFT code (256 atoms): 179 s on one H100.", "HSE06 relaxations and searches for lower states under strain, in the DFT code, 3 runs (255 atoms): 479 to 491 s each on one H100.", "DD-r²SCAN relaxation and search for lower states of the perfect supercell, in the DFT code (256 atoms): 72 s on one H100.", "DD-r²SCAN relaxation and search for lower states, in the DFT code, 3 runs (255 atoms): 77 to 97 s each on one H100.", "r²SCAN relaxation and search for lower states, in the DFT code, 3 runs (255 atoms): 172 to 787 s each on 32 vCPUs (AMD EPYC, Intel Xeon)."]}